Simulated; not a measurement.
{"series": "Core-level shifts of W in bulk 2H-MoS₂", "what_changes": "its site, its partner and the charge", "about": "These values are gathered from the members' own records, and the series may have further members that aren't given here. A pair of members is compared in the methods that have both. The methods disagree on it if two put it in opposite orders, each by more than any stated margin, and it's otherwise too close to tell if one is within that margin. Signs are counted likewise. A percentage is null where the mean size is within the margin. Agreement between methods doesn't show that they're right.", "quantities": [{"quantity": "its W 4f shift, against the line of W_Mo(0) in the same crystal, in eV", "methods_and_checks": ["Each is a ΔSCF shift in VASP, with a whole core hole, on r²SCAN's structure in a cell of 120 sites, and is positive for a higher binding energy. A small v is a vacancy. This method missed its lab check: r²SCAN's shifts of hosts' atoms were a mean 56% off those measured for the same bonds at surfaces, at interfaces and in films, mostly too large at charged defects and too small at neutral ones, and its shifts of guests were 89% off. That of Si–H in silicon had the wrong sign, and no metal's line was checked."], "members": [{"member": "C_S–W_Mo(0)", "note": "The W has 1 C at 2.02 Å and 5 S at 2.40 to 2.44 Å.", "r²SCAN": -0.17, "HSE06": -0.17, "PBEsol": -0.18}, {"member": "N_S–W_Mo(-1)", "note": "The W has 1 N at 2.01 Å and 5 S at 2.41 to 2.42 Å.", "r²SCAN": -0.4, "HSE06": -0.4, "PBEsol": -0.4}, {"member": "O_S–W_Mo(0)", "note": "The W has 1 O at 2.05 Å and 5 S at 2.39 to 2.41 Å.", "r²SCAN": 0.26, "HSE06": 0.28, "PBEsol": 0.24}, {"member": "W_Mo–v_S(0)", "note": "The W has 5 S at 2.36 to 2.39 Å.", "r²SCAN": -0.11, "HSE06": -0.08, "PBEsol": -0.11}], "agreement": {"margin": 0.1, "all methods": {"on_each_member's_sign": {"agree": 3, "disagree": 0, "too_close_to_tell": 1}, "on_each_pair's_order": {"agree": 5, "disagree": 0, "too_close_to_tell": 1}}, "HSE06 against r²SCAN": {"on_each_member's_sign": {"agree": 3, "disagree": 0, "too_close_to_tell": 1}, "on_each_pair's_order": {"agree": 5, "disagree": 0, "too_close_to_tell": 1}, "mean_difference": 0.0125, "mean_absolute_difference_as_percent_of_the_mean_size": 5.3, "mean_absolute_difference_in_changes_between_members_as_percent_of_their_mean_size": 5.4}, "PBEsol against r²SCAN": {"on_each_member's_sign": {"agree": 4, "disagree": 0}, "on_each_pair's_order": {"agree": 5, "disagree": 0, "too_close_to_tell": 1}, "mean_difference": -0.0075, "mean_absolute_difference_as_percent_of_the_mean_size": 3.2, "mean_absolute_difference_in_changes_between_members_as_percent_of_their_mean_size": 3.4}}}]}